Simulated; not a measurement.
{"reaction": "RuCl2(CO)3 + CH3OH → Ru(CH3O)Cl(CO)3 + HCl", "what": "Protolysis in the gas: the CH3O of CH3OH takes the place of Cl on Ru, and that leaves with its H.", "about": "One reaction of two uncharged molecules in the gas. The first is a precursor for atomic layer or chemical vapour deposition, a fragment of one or the product of its earlier exchanges, and the other a co-reactant, etchant, by-product or radical that it may meet. Such reactions run where doses overlap, and are only analogues of those on a surface. The reaction was listed by rule, so the same pair may react faster in another way, and its molecules may never have been made. Each is taken as a monomer, though some, such as BH3 and many of Al's, dimerise. Formulas show which atoms are joined, and no multiple bonds.", "method": {"program": "PySCF 2.15.1, in Gaussian basis sets with density fitting. Elements beyond Kr have scalar-relativistic core potentials, and lighter ones no relativity.", "search": "The learned potential OrbMol-v2 searched each molecule's shapes, conformers and spins. It sought the path from random guesses with the bonds half made, and by drawing the free molecules together, and followed each saddle down on both sides. Isomers of one complex are taken to interconvert freely.", "structures": "The lowest few forms of each molecule and the lowest path's saddles were relaxed in ωB97X-D3(BJ), in def2-TZVP with def2-SVP on C and H. So were that path's intermediates, and the reactants' complex and the deepest one where the potential binds them by over 34 kJ/mol, in one whole spin. That functional also gave the harmonic vibrations (by finite differences), the dipoles, the Mayer bond orders and the Hirshfeld charges, whose free atoms are spherical, spin-restricted Hartree–Fock ones. A structure that is marked as repeated is ωB97X-V's instead, as are its vibrations.", "energies": "Single points on those structures in def2-TZVPD, with no counterpoise correction. ωB97M-V is the main method, and each molecule has the spin that is lowest in it. Open shells are unrestricted, and so is a singlet saddle, pair's complex or molecule with a partly filled d shell, where ωB97X-D3(BJ) finds that lower. Those states were tested for stability only in that functional, from which the others start. The d⁰ molecules of Cr, Ru and Os were tested too, unless a doubt says otherwise, but are taken as open shells only where all four functionals prefer that by 8 kJ/mol or more, since exact exchange favours it. Other singlet molecules are restricted and untested. r²SCAN has no exact exchange, and usually puts barriers too low. Spin–orbit coupling is left out, but for the levels of free O, OH and halogen atoms, which are from separate first-order PBE0 runs in our DFT code.", "CCSD(T)": "On restricted Hartree–Fock orbitals with a frozen core, in def2-TZVPP, plus MP2's change on going to def2-QZVPP. It isn't extrapolated to a complete basis. Transition metals' outer s and p shells, and the d shells of Ga to Br and In to I, are correlated in these valence bases with no counterpoise correction, which overbinds their saddles and complexes (by up to 26 kJ/mol, or 39%, in a few tests in MP2).", "thermal_terms": "Ideal gases at 1 bar, of rigid rotors with unscaled harmonic vibrations, each in one conformer. The entropy of modes under about 100 cm⁻¹ is damped by Grimme's formula. All the methods share these terms.", "rates": "Transition-state theory from the free reactants over each saddle, with Eckart's tunnelling. That is in series with their meeting, as hard spheres 5 Å across, and with the products' parting, by detailed balance with such a meeting (or for a single product, with its falling apart at kT/h). They're forward rates, in the limit of high pressure, with any complex in a steady state. An error of 10 kJ/mol changes one eightfold at 300 °C. The shared entropies' error can be tenfold too, and isn't in the spread."}, "known_errors": ["Against measurements on small molecules, ωB97M-V missed three of our five marks. Its reaction enthalpies are off by 7 kJ/mol on average (8%) in 27 cases with no transition metal, which passed, and by 20 (24%) in 14 with one, which missed. Its 16 rates of abstraction are off threefold on average, which passed. Its 12 other rates are off twentyfold, and their changes between like cases by 106%, which missed. The worst are its only two of transition metals: Ti(NMe2)4 with NH3 is ten million times too slow, for no known reason, and Fe(CO)4 with H2, which changes spin, 20,000 times too fast. Its 20 activation energies are off by 7 kJ/mol (42%), which missed. In that order CCSD(T), which lacks that Ti case, is off by 6%, 16%, elevenfold, eightfold and 21%. Four more cases have no calculated rate. Nearly all the rates are of silanes and germanes, and none is of Mo, W, Ru, Rh or Ir, nor of an exchange between centres, a silylation, an addition to an oxo or a transfer of O.", "In 47 random cases with a rate, most of them small, a separate search from other random starts gave one over ten times higher in 1 (2%), by 300,000 times, and over ten times lower in 2.", "DFT refines only the potential's lowest saddle for a stage, unless that fails. "], "molecules": {"RuCl2(CO)3": {"spin": "singlet", "reacting_bonds": ["Ru–Cl 2.31 Å, order 0.95"], "charges_e": ["Ru +0.39"], "dipole_D": 5.61, "symmetry_number": 1}, "CH3OH": {"spin": "singlet", "reacting_bonds": ["H–O 0.96 Å, order 0.98"], "dipole_D": 1.78, "symmetry_number": 1}, "Ru(CH3O)Cl(CO)3": {"spin": "singlet", "reacting_bonds": ["Ru–O 1.91 Å, order 0.76"], "charges_e": ["Ru +0.41"], "dipole_D": 3.33, "symmetry_number": 1}, "HCl": {"spin": "singlet", "reacting_bonds": ["H–Cl 1.28 Å, order 0.99"], "dipole_D": 1.26, "symmetry_number": 1}}, "reaction_enthalpy_at_298_K_kJ_mol": {"ωB97M-V": 56.9, "PW6B95-D3(BJ)": 55.3, "PBE0-D3(BJ)": 56.1, "r²SCAN-D4": 41.3, "CCSD(T)": 44.6, "range": "15.6 kJ/mol, 31% of their mean size", "signs": "agree"}, "of_which_zero_point_kJ_mol": -9.7, "reaction_entropy_at_298_K_J_mol_K": -18.4, "ωB97M-V_reaction_free_energy_at_1_bar_kJ_mol": {"100 °C": 63.8, "200 °C": 65.5, "300 °C": 67.1, "400 °C": 68.5}, "paths": [{"whole_spin": "singlet", "tries": 64, "path": "The lowest found. A lower one may exist.", "stages": [{"repeated": "So it was repeated in ωB97X-V, which gave any structure and vibrations here.", "saddle_between": "the reactants' complex and the products' complex, by descents in DFT", "imaginary_mode_cm-1": "235i", "enthalpy_over_the_free_reactants_at_298_K_kJ_mol": {"ωB97M-V": 16.5, "PW6B95-D3(BJ)": 26.4, "PBE0-D3(BJ)": 28.8, "r²SCAN-D4": 14.0, "CCSD(T)": 13.3, "range": "15.5 kJ/mol, 78% of their mean size", "signs": "agree"}, "of_which_zero_point_kJ_mol": -6.3, "entropy_at_298_K_J_mol_K": -166.9, "parting": ["Ru–Cl 2.57 Å, order 0.40", "H–O 2.62 Å, order 0.00"], "forming": ["Ru–O 2.00 Å, order 0.74", "H–Cl 1.30 Å, order 0.91"], "charge_on_the_first_reactants_atoms_e": 0.2, "structure_Å": "Ru 0.00 0.00 0.00; C 1.04 1.34 0.97; O 1.68 2.09 1.53; C -0.11 -1.11 1.50; O -0.16 -1.81 2.39; C -1.73 0.77 0.32; O -2.78 1.18 0.48; Cl 2.05 -1.05 -0.60; Cl 0.30 1.24 -2.23; C -0.93 -2.64 -1.06; H -1.55 -2.95 -0.19; H 0.09 -3.05 -0.92; H -1.37 -3.12 -1.95; O -0.94 -1.25 -1.25; H 0.87 0.12 -2.57"}], "lowest_complexes_found": [{"what": "the reactants' complex", "enthalpy_over_the_free_reactants_at_298_K_kJ_mol": {"ωB97M-V": -127.7, "PW6B95-D3(BJ)": -113.4, "PBE0-D3(BJ)": -112.7, "r²SCAN-D4": -117.4, "range": "15.0 kJ/mol, 13% of their mean size", "signs": "agree"}, "entropy_at_298_K_J_mol_K": -168.9, "parting": ["Ru–Cl 2.37 Å, order 0.83", "H–O 0.98 Å, order 0.90"], "forming": ["Ru–O 2.17 Å, order 0.34", "H–Cl 2.34 Å, order 0.08"], "charge_on_the_first_reactants_atoms_e": -0.16}]}], "rates": {"°C": [100, 200, 300, 400], "log10_rate_constant_cm3_per_molecule_and_s": {"ωB97M-V": [-18.4, -17.0, -16.3, -15.9], "PW6B95-D3(BJ)": [-18.9, -17.9, -17.2, -16.7], "PBE0-D3(BJ)": [-19.2, -18.1, -17.4, -16.9], "r²SCAN-D4": [-17.2, -16.5, -16.1, -15.7], "CCSD(T)": [-17.2, -16.5, -16.0, -15.7], "range": [2.0, 1.6, 1.4, 1.2]}, "ωB97M-V_log10_chance_per_collision": [-9.0, -7.7, -7.1, -6.7], "ωB97M-V_limited_at_300_°C_by": "a saddle", "ωB97M-V_tunnelling_factor_at_the_highest_saddle": [1.0, 1.0, 1.0, 1.0]}, "doubts": ["Some of these results are doubtful; see the notes after them."], "notes_on_the_results": {"doubts": ["At 100 °C and 1 bar a complex's free energy in ωB97M-V is 64 kJ/mol under both the free reactants' and the products'. So once collisions have cooled it the pair can be held there, and the products may come far more slowly than this rate, which counts only free reactants."]}, "run_times": ["search over shapes, conformers and spins, with the learned potential OrbMol-v2, 4 runs (2 to 13 atoms): 10 to 103 s each on 4 vCPUs (AMD EPYC, Intel Xeon).", "ωB97X-D3(BJ) relaxations and vibrations, and single points in four functionals, in PySCF, 2 runs (9 to 13 atoms): 884 to 2,250 s each on 8 vCPUs (AMD EPYC).", "ωB97X-D3(BJ) relaxations and vibrations, and single points in four functionals, in PySCF, 2 runs (2 to 6 atoms): 8 to 31 s each on 4 vCPUs (AMD EPYC).", "search for a reaction's path, with the learned potential OrbMol-v2 (15 atoms): 344 s on 16 vCPUs (AMD EPYC).", "ωB97X-D3(BJ) single points along a path, and a saddle search from its top, in PySCF (15 atoms): 4,539 s on 16 vCPUs (AMD EPYC).", "ωB97X-V single points along a path, and a saddle search from its top, in PySCF (15 atoms): 13,577 s on 32 vCPUs (Intel Xeon).", "ωB97X-D3(BJ) relaxation of a complex, its vibrations, and single points in four functionals, in PySCF (15 atoms): 1,237 s on 16 vCPUs (AMD EPYC).", "CCSD(T) in a triple-zeta basis, and MP2 in that and a quadruple-zeta one, in PySCF, 2 runs (13 to 15 atoms): 3,374 to 9,266 s each on 32 vCPUs (AMD EPYC, Intel Xeon).", "CCSD(T) in a triple-zeta basis, and MP2 in that and a quadruple-zeta one, in PySCF (9 atoms): 2,289 s on 16 vCPUs (AMD EPYC).", "CCSD(T) in a triple-zeta basis, and MP2 in that and a quadruple-zeta one, in PySCF, 2 runs (2 to 6 atoms): 4 to 21 s each on 4 vCPUs (AMD EPYC)."]}